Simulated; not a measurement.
{"formula": "FrNpTe2", "space_group": "P6_3/mmc", "property": "magnetic ordering temperature, exchange couplings and magnons", "method": {"name": "r²SCAN linear response, with a classical Monte Carlo", "program": "The DFT code and UppASD 6.0.2", "known_error": "Our tests had too few crystals with such spins to give its error."}, "notes": ["These values belong to the calculated collinear order, which may well not be the real one, and another order would have others.", "The spins are turned slightly, with all the electrons free to relax, and the energy is mapped on E = −Σ J e·e over pairs of unit vectors, so a positive J favours parallel spins.", "The response is on a k-mesh of 40 points, with 172 empty bands and a smearing of 0.05 eV.", "The Curie–Weiss temperature is much rougher than an ordering temperature, and can have the wrong sign where couplings compete.", "With the same couplings, quantum spins S would have mean-field and Curie–Weiss temperatures (S + 1)/S times as large as these classical ones.", "The remaining notes are on the crystal's structure and ground state.", "Nearly all the compounds of Fr from which the hull is built are copies of like elements' compounds, so a missing competing phase is likelier than usual.", "A partly filled 5f shell has several states in r²SCAN, and a calculation can end in one that is up to 0.1 eV per atom above the lowest, with another gap and another ranking of the magnetic orders.", "The ground state's moments on neptunium are the spins alone, without the orbital moments that spin–orbit coupling brings. The real moments on neptunium, and their order, may be quite different, or they may vanish.", "With moments on an open 5f shell, the gap in r²SCAN+rVV10 was typically one to two thirds of HSE06's in our tests, both without spin–orbit coupling, which may narrow them.", "With spin–orbit coupling a gap in r²SCAN+rVV10 is usually too narrow, so it needn't be nearer the real one than the gap without.", "r²SCAN+rVV10 can choose the wrong magnetic order, or give one to a crystal that really has none."], "caution": "Some of these results are doubtful; see the notes after them.", "structure": {"cell": {"a": 4.627, "c": 18.071}, "sites": [["Fr", "2c", "1/3", "2/3", 0.25], ["Np", "2a", 0, 0, 0], ["Te", "4f", "1/3", "2/3", 0.5959]], "relaxed_in": "r²SCAN+rVV10", "starting_structure": "a guess, made by putting other elements into another crystal's structure, with its cell estimated from like compounds, by learned potentials and a fit to DFT's volumes"}, "values": {"curie_temperature_K": null}, "ground_state": {"method": "r²SCAN+rVV10", "program": "dft", "energy_above_hull_meV_per_atom": 0, "magnetic_order": "ferromagnetic", "kind_of_order_is_decided_in_this_method": false}, "notes_on_the_results": {"notes": ["Because of the f moments of Np, none of the figures below is given as a value.", "In this calculation it is an insulator, with a gap of 0.19 eV. That is judged on a k-mesh, between whose points so narrow a gap may close. Its spins are Np 3.99 μB, with what they induce around them. Spin–orbit coupling is left out, and the functional describes the f moments of Np badly, so what follows may be far from the truth.", "The chief couplings in meV, each with the first atom's number of such neighbours: Np–Np +2.16 (4 at 4.63 Å), +1.48 (2 at 4.63 Å), −0.06 (2 at 8.01 Å), +0.01 (4 at 8.01 Å), +0.11 (4 at 9.25 Å), +0.05 (2 at 9.25 Å).", "All of one atom's couplings add up to: Np +11.9 meV. The model fades them out between 7 and 14 Å, and each sum is of the faded ones, though the chief couplings are given whole. Pairs that the crystal's symmetry relates have different couplings in this order, which no Heisenberg model on a rigid lattice would give. One cause may be that the order strains the cell, so that the pairs' lengths differ from those listed by up to 0.02 Å. The couplings are therefore averaged for all but the magnons, and then add up to: Np +11.9 meV.", "In the model this order is stable against every small turn, so no spiral, canting or other order lies lower.", "In a classical Monte Carlo (UppASD) it orders at 23 K, against 46 K in mean field. In one direction its order has next to no stiffness, since its layers or chains are hardly coupled or since couplings cancel, and a lone layer or chain of such spins never quite orders. So the Monte Carlo's figure is only an estimate: the temperature at which the order spreads across the finite sample that was simulated, or across one of its layers. Whether and where the real crystal orders would depend on its anisotropy and on quantum fluctuations, which are left out. The Curie–Weiss temperature is +46 K for these classical spins.", "Magnons, by UppASD's linear spin-wave theory without anisotropy: their band is 9.1 meV wide, and the stiffness D of ħω = Dq² is 4.3 meV Å², the geometric mean of three principal values that run from 0.06 to 38. That is an exchange stiffness A of 0.04 pJ/m.", "In our tests this response put near neighbours' couplings up to about 4 meV too far in favour of the order that it started from. With couplings as weak as these, that can decide whether the order is stable, and raise its temperature and its magnons' energies and speeds.", "The remaining notes are on the crystal's structure and ground state.", "The magnetic order is undecided, since an order that lay near or below parallel spins in rougher runs has no final run on this structure.", "A distortion to a lower symmetry strains the crystal by up to 0.2% and shifts atoms by up to 0.02 Å, which is averaged out in the structure that is given."]}, "run_times": {"this_property": ["r²SCAN single point (16 atoms, 24 k-points, spin-polarised, light settings): 3.1 min on 4 vCPUs (Intel Xeon).", "r²SCAN single point with exchange couplings (16 atoms, 40 k-points, spin-polarised): 19 min on 16 vCPUs (Intel Xeon).", "UppASD, classical Heisenberg Monte Carlo temperature scan with the model's ground state and spin waves (4 spins and 148 couplings per cell, supercells of some thousands of spins): 53 s on 16 vCPUs (AMD EPYC).", "Together these used 5.6 vCPU-hours."]}}